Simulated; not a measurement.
{"formula": "Ca2Ni4Ga3Si", "space_group": "P-4m2", "property": "magnetic ground state among collinear orders", "method": {"name": "r²SCAN", "program": "dft", "known_error": "On metals of V to Ni other than oxides and halides in our tests, it told rightly whether a magnet has a net moment or is an antiferromagnet in 82 of 96, made strong magnets' net moments 14% too large on average, and gave moments to 13 of 22 that have no magnetic order. Its competing phases and elements may have used any of our builds. Put on one zero, their energies agreed within 0.13 meV per atom in nine of ten, but about one magnetic run in fifty ended in another state."}, "notes": ["The moments are spins alone, and a site's is that within a sphere whose radius is about 0.4 of its atom's shortest bond.", "A label such as Ni1 counts that element's sites, in the structure's order.", "The polarisation is averaged over about 0.1 eV.", "Moments that are too large can reverse the polarisation's sign, as they do in iron.", "In our tests r²SCAN made most magnetic metals' net moments too large, a few by over half. A weak moment can be several times too large, and even a large one may not be real."], "caution": "Some of these results are doubtful; see the notes after them.", "structure": {"cell": {"a": 4.065, "c": 9.709}, "sites": [["Ca", "2g", 0, 0.5, 0.2508], ["Ni", "1a", 0, 0, 0], ["Ni", "1b", 0.5, 0.5, 0], ["Ni", "2g", 0, 0.5, 0.6231], ["Ga", "1c", 0.5, 0.5, 0.5], ["Ga", "2g", 0, 0.5, 0.8721], ["Si", "1d", 0, 0, 0.5]], "relaxed_in": "r²SCAN", "starting_structure": "a guess, made by putting other elements into a known structure and scaling its cell"}, "values": {"magnetic_order": "ferromagnetic", "kind_of_order_is_decided_in_this_method": false, "net_moment_μB_per_formula_unit": 0.4, "magnetisation_T": 0.029, "site_moments_μB": {"Ni1": 0.24, "Ni2": 0.24}, "spin_polarisation_at_fermi_level_percent": 4, "list_of_orders": [{"order": "parallel spins", "energy_meV_per_magnetic_atom": 0}, {"order": "spins opposed in all of the Ni1–Ni1 pairs at 9.61 Å", "energy_meV_per_magnetic_atom": 0.4}, {"order": "no moments", "energy_meV_per_magnetic_atom": 3.7}]}, "ground_state": {"method": "r²SCAN", "program": "dft", "energy_above_hull_meV_per_atom": 69}, "notes_on_the_results": {"notes": ["By their coarse meshes of k-points, the list's energies can be several meV off.", "The magnetic order is undecided, since the lowest states are too close to rank with confidence. One of them has opposed spins and no net moment, and the values are for another. DFT often gives a metal weak moments that the real one lacks, so this one's may not be real.", "This is the lowest state found from ten collinear starts. The list's distances and energies, per magnetic atom, are from rougher runs with fewer k-points, on the structure relaxed from parallel spins. With the two compared states relaxed and with the full k-points, the best other state lies within 0.1 meV per magnetic atom of it. The atoms that count as magnetic here are half of the Ni."]}}